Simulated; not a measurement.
{"material": "Pm-3m TmIn₃(110) on I-42d CuInSe₂(110)", "family": "metals on semiconductors and insulators", "design": {"substrate": "CuInSe2", "film": "TmIn3", "fit": 1}, "method": "One abrupt interface between two stoichiometric slabs in vacuum, at 0 K, with the film strained to the substrate. Each crystal was relaxed beforehand in r²SCAN+rVV10 in VASP. The learned potential PET-MAD ranked its faces and endings, and with D3 chose the arrangement, and but for a ferromagnet set the film's thinning and inner displacements and each slab's far face, which DFT holds as they are. r²SCAN+rVV10 in our DFT code (PAW, 480 eV, dipole correction) relaxed up to 6 Å on each side of the interface, and the same atoms of each slab alone, for up to three pairs of endings. The values are those of the pair with the highest work of separation less what its two cuts cost in the potential. Band edges are those of the unstrained bulk crystals in HSE06, plus any spin–orbit shift from r²SCAN in VASP, lined up by the atoms' potentials in each slab's middle, and followed to the interface along any field there.", "check_against_measurements": {"summary": "The barriers were compared with published measurements on 249 pairs, whatever face was measured and with a pair's two barriers related by its measured gap, and were 0.45 eV off for electrons and 0.53 for holes (root mean square), with the largest misses on wide gaps. Their differences between two substrates under one metal beat predicting none, though for electrons only narrowly without the gaps of over 5 eV, but those between two metals on one substrate didn't: they were 0.44 eV off against 0.38, though 70% of those measured at 0.2 eV or more had the right sign. The works were compared with those of 62 pairs, mostly from liquid drops on ceramics or glass and then raised by 28% (the median by which the solid metals' calculated surface energies exceed their liquids' measured surface tensions), and were 0.76 J/m² too high on average, most of all on nitrides, SiC and diamond, and their differences were worse than predicting none (1.04 against 0.54 J/m²). The dipole is unchecked. Where two metals' barriers were calculated to differ by 0.65 eV or more, the measured difference was typically a third of that, so a ranking of metals is the calculation's, and may not hold in real contacts. The 25 electron barriers that were calculated at 0.6 eV or less, with 1.5 eV or more for holes, were 0.5 eV too low on average. About a fifth of the library was added after this comparison: most of its magnets, ordered alloys and semimetals, every crystal of over 24 atoms, and those with Pr, Nd or a noble gas. Eleven electron barriers with those metals, seven of them Cr's, were then 0.77 eV off, or 0.43 without Cr on BN, which was 2.2 eV too low. Three more were stopped unfinished.", "properties": {"electron barrier": {"bar": "missed, with an error in a change of substrate of 0.63 eV, against a bar of 0.40 and 1.31 for predicting no change", "least_change_taken_as_resolved": "0.65 eV"}, "hole barrier": {"bar": "missed, with an error in a change of substrate of 0.80 eV, against a bar of 0.40 and 1.71 for predicting no change", "least_change_taken_as_resolved": "0.8 eV"}}, "failed": {"a barrier's change between two metals on one substrate": "an error of 0.44 eV, against a bar of 0.40 and 0.38 for predicting no change", "work of separation": "an error in a change of 1.04 J/m², against a bar of 0.45 and 0.54 for predicting no change"}}, "warnings": ["The 4f electrons of Tm are held in the core, as for a trivalent atom.", "Nothing tests whether the two crystals would react, or whether this interface could be grown. Other faces, endings or oxygen contents can give very different values."], "caution": "Some of these results are doubtful; see the notes after them.", "substrate": {"formula": "CuInSe2", "space_group": "I-42d", "lattice_lengths_A": [5.786, 5.786, 11.613], "face": "(110)", "cells_in_the_ending": 1, "outer_planes_before_relaxing": "CuInSe₂, CuInSe₂ at 2.2 Å", "hse06_gap_eV": 0.74, "spin_orbit_coupling_included": true, "bare_ionisation_energy_eV": 5.54, "bare_electron_affinity_eV": 4.8}, "film": {"formula": "TmIn3", "space_group": "Pm-3m", "lattice_lengths_A": [4.554, 4.554, 4.554], "face": "(110)", "cells_in_the_ending": 1, "outer_planes_before_relaxing": "TmIn, In₂ at 1.6 Å", "bare_work_function_eV": 3.73}, "fit": "3 cells of TmIn₃(110) on 2 of CuInSe₂(110), with [1-11] along [1-10], in 95.0 Å² and 136 atoms; the film is strained by +4.1% and +3.7% in the plane and −2.2% along its normal", "values": {"electron_barrier_eV": -0.15, "hole_barrier_eV": 0.89, "work_of_separation_J_per_m2": 1.33, "shortest_distance_across_A": 2.68, "interface_dipole_eV": -0.92}, "standard_errors": {"electron_barrier_eV": 0.2, "hole_barrier_eV": 0.2}, "definitions": {"electron_barrier_eV": "The substrate's conduction edge less the Fermi level.", "hole_barrier_eV": "The Fermi level less the substrate's valence edge.", "work_of_separation_J_per_m2": "The energy to part the interface into two relaxed slabs, with the film still strained.", "shortest_distance_across_A": "The shortest distance between an atom of the substrate and one of the film.", "interface_dipole_eV": "How far joining raises the film's levels against the substrate's, from where a common vacuum level puts them.", "standard_errors": "Rough allowances for tied endings, a field in a slab or charge in r²SCAN's bands. They aren't statistical, and leave out the method's own error."}, "search": ["the learned potential PET-MAD, with D3's dispersion, relaxed 32 placings of 2 pairs of endings, and has a work of separation of 1.40 J/m² for this one", "CuInSe₂ ends, before relaxing and in one cell of its face, in CuInSe₂, CuInSe₂ at 2.2 Å", "TmIn₃ ends, before relaxing and in one cell of its face, in TmIn, In₂ at 1.6 Å", "the potential has no spin, and was given Y in place of Tm"], "other_endings": ["in the same DFT with TmIn₃ ending in In₂, TmIn at 1.6 Å, which ranks 0.55 J/m² behind: electron barrier −0.07 eV, hole barrier 0.81 eV, dipole −0.61 eV and work of separation 0.77 J/m²"], "bonding": "shortest distance across 2.68 Å (In–Cu, the film's atom first); contacts within 1.17 times their covalent radii and 0.7 Å of both atoms' shortest: In–Cu 2.1 per nm² at 2.68–2.73 Å, In–Se 1.1 per nm² at 2.69 Å, Tm–Se 6.3 per nm² at 2.74–3.34 Å, Tm–Cu 3.2 per nm² at 2.85–3.42 Å, In–In 5.3 per nm² at 3.02–3.22 Å, Tm–In 2.1 per nm² at 3.25–3.28 Å", "structure": {"cell_A": [[4.713, 6.689, 0.0], [-9.493, 6.689, 0.0], [0.0, 0.0, 48.0]], "symbols": "Se Cu In Se Se Cu In Se Se Cu In Se Se Cu In Se Se Cu In Se Se Cu In Se Se Cu In Se Se Cu In Se Se Cu In Se Se Cu In Se Se Cu In Se Se Cu In Se Se Cu In Se Se Cu In Se Se Cu In Se Se Cu In Se Se Cu In Se Se Cu In Se Se Cu In Se Se Cu In Se Se Cu In Se Se Cu In Se In In Tm In In In Tm In In In Tm In In In Tm In In In Tm In In In Tm In In In Tm In In In Tm In In In Tm In In In Tm In In In Tm In In In Tm In", "substrate_atoms": 88, "positions_from_the_learned_potential_A": [[-4.78, 10.77, 7.33], [-6.83, 9.76, 8.05], [-1.91, 6.52, 8.03], [-6.94, 7.62, 7.16], [1.19, 4.34, 9.37], [-6.18, 6.82, 9.27], [-3.58, 9.95, 9.47], [-3.76, 7.38, 9.6], [-7.21, 7.45, 11.37], [4.7, 6.68, 11.48], [2.36, 3.38, 11.5], [-4.69, 10.96, 11.63], [-3.51, 7.63, 13.42], [-1.2, 3.34, 13.54], [-5.94, 6.69, 13.54], [1.1, 4.08, 13.67], [-4.84, 10.77, 15.47], [2.36, 3.34, 15.59], [0.0, 0.0, 15.59], [-7.06, 7.63, 15.71], [1.24, 4.28, 17.51], [-5.94, 6.69, 17.63], [-3.59, 10.03, 17.63], [-3.65, 7.42, 17.76], [-7.2, 7.42, 19.56], [0.0, 0.0, 19.68], [2.36, 3.34, 19.68], [-4.7, 10.97, 19.8], [-3.51, 7.63, 21.6], [-1.2, 3.34, 21.73], [-5.94, 6.69, 21.73], [1.1, 4.08, 21.85], [-4.9, 10.79, 23.61], [-7.16, 9.96, 23.76], [-0.01, 0.01, 23.77], [-7.03, 7.56, 23.93], [1.25, 4.11, 25.73], [-5.79, 6.53, 25.75], [-3.63, 10.24, 25.79], [-3.63, 7.6, 25.91], [-6.93, 7.42, 27.69], [0.14, 0.46, 28.08], [0.95, 3.16, 28.28], [-4.57, 11.3, 28.02], [-2.39, 4.08, 7.33], [0.28, 9.76, 8.05], [-9.01, 6.52, 8.03], [0.16, 7.62, 7.16], [-5.91, 4.34, 9.37], [0.92, 6.82, 9.27], [-1.19, 3.27, 9.47], [3.34, 7.38, 9.6], [-0.11, 7.45, 11.37], [-2.4, 6.68, 11.48], [-4.74, 3.38, 11.5], [-2.3, 4.27, 11.63], [-1.12, 0.94, 13.42], [-3.59, 10.03, 13.54], [1.16, 6.69, 13.54], [-1.29, 10.77, 13.67], [-2.45, 4.08, 15.47], [-0.03, 10.03, 15.59], [-2.39, 6.69, 15.59], [0.05, 7.63, 15.71], [-5.86, 4.28, 17.51], [1.16, 6.69, 17.63], [-1.2, 3.34, 17.63], [3.46, 7.42, 17.76], [-0.1, 7.42, 19.56], [-2.39, 6.69, 19.68], [-0.03, 10.03, 19.68], [-2.31, 4.28, 19.8], [-1.12, 0.94, 21.6], [-3.59, 10.03, 21.73], [1.16, 6.69, 21.73], [-1.29, 10.77, 21.85], [-2.57, 4.14, 23.51], [-0.1, 9.97, 23.79], [-2.37, 6.74, 23.77], [0.1, 7.57, 23.97], [-5.82, 4.16, 25.79], [1.22, 6.5, 25.86], [-1.22, 3.36, 25.54], [3.47, 7.45, 25.95], [0.34, 7.03, 28.07], [-2.07, 6.95, 27.55], [-0.19, 9.77, 28.18], [-2.6, 4.45, 27.49], [-4.19, 6.91, 40.84], [-4.21, 10.37, 40.83], [-6.57, 8.63, 39.29], [-6.56, 5.3, 39.64], [-4.21, 10.34, 37.73], [-4.2, 6.94, 37.73], [-6.56, 5.3, 36.15], [-6.57, 8.64, 36.15], [-4.2, 6.93, 34.52], [-4.21, 10.3, 34.57], [-6.56, 8.61, 33.02], [-6.55, 5.25, 32.93], [-4.25, 10.42, 31.48], [-4.26, 6.71, 31.29], [-6.93, 5.28, 29.55], [-6.31, 8.68, 29.98], [0.54, 6.91, 40.84], [-4.18, 3.68, 40.83], [-1.83, 8.63, 39.29], [-1.82, 5.3, 39.64], [-4.19, 3.65, 37.73], [0.54, 6.94, 37.73], [-1.83, 5.3, 36.15], [-1.84, 8.64, 36.15], [0.54, 7.0, 34.56], [-4.2, 3.62, 34.53], [-1.87, 8.61, 32.97], [-1.84, 5.3, 33.02], [-4.26, 3.66, 31.22], [0.55, 7.19, 31.39], [-1.48, 5.32, 29.87], [-2.46, 8.51, 29.73], [-8.93, 6.91, 40.84], [0.55, 3.68, 40.83], [-1.81, 1.95, 39.29], [2.91, 5.3, 39.64], [0.55, 3.65, 37.73], [-8.93, 6.94, 37.73], [2.91, 5.3, 36.15], [-1.82, 1.95, 36.15], [-8.94, 6.95, 34.54], [0.55, 3.61, 34.61], [-1.79, 2.02, 32.93], [2.9, 5.35, 32.97], [0.64, 3.69, 31.51], [-8.92, 6.97, 31.36], [2.77, 5.45, 29.7], [-1.44, 1.95, 29.73]], "relaxed_positions_A": [[-4.78, 10.77, 7.33], [-6.83, 9.76, 8.05], [-1.91, 6.52, 8.03], [-6.94, 7.62, 7.16], [1.19, 4.34, 9.37], [-6.18, 6.82, 9.27], [-3.58, 9.95, 9.47], [-3.76, 7.38, 9.6], [-7.21, 7.45, 11.37], [4.7, 6.68, 11.48], [2.36, 3.38, 11.5], [-4.69, 10.96, 11.63], [-3.51, 7.63, 13.42], [-1.2, 3.34, 13.54], [-5.94, 6.69, 13.54], [1.1, 4.08, 13.67], [-4.84, 10.77, 15.47], [2.36, 3.34, 15.59], [0.0, 0.0, 15.59], [-7.06, 7.63, 15.71], [1.24, 4.28, 17.51], [-5.94, 6.69, 17.63], [-3.59, 10.03, 17.63], [-3.65, 7.42, 17.76], [-7.2, 7.42, 19.56], [0.0, 0.0, 19.68], [2.36, 3.34, 19.68], [-4.7, 10.97, 19.8], [-3.51, 7.63, 21.6], [-1.2, 3.34, 21.73], [-5.94, 6.69, 21.73], [1.1, 4.08, 21.85], [-4.9, 10.8, 23.61], [-7.16, 9.97, 23.77], [-0.01, 0.02, 23.79], [-7.03, 7.58, 23.92], [1.26, 4.13, 25.76], [-5.79, 6.56, 25.74], [-3.62, 10.23, 25.8], [-3.62, 7.6, 25.92], [-6.93, 7.37, 27.73], [0.13, 0.48, 28.1], [0.95, 3.15, 28.33], [-4.59, 11.36, 28.03], [-2.39, 4.08, 7.33], [0.28, 9.76, 8.05], [-9.01, 6.52, 8.03], [0.16, 7.62, 7.16], [-5.91, 4.34, 9.37], [0.92, 6.82, 9.27], [-1.19, 3.27, 9.47], [3.34, 7.38, 9.6], [-0.11, 7.45, 11.37], [-2.4, 6.68, 11.48], [-4.74, 3.38, 11.5], [-2.3, 4.27, 11.63], [-1.12, 0.94, 13.42], [-3.59, 10.03, 13.54], [1.16, 6.69, 13.54], [-1.29, 10.77, 13.67], [-2.45, 4.08, 15.47], [-0.03, 10.03, 15.59], [-2.39, 6.69, 15.59], [0.05, 7.63, 15.71], [-5.86, 4.28, 17.51], [1.16, 6.69, 17.63], [-1.2, 3.34, 17.63], [3.46, 7.42, 17.76], [-0.1, 7.42, 19.56], [-2.39, 6.69, 19.68], [-0.03, 10.03, 19.68], [-2.31, 4.28, 19.8], [-1.12, 0.94, 21.6], [-3.59, 10.03, 21.73], [1.16, 6.69, 21.73], [-1.29, 10.77, 21.85], [-2.54, 4.14, 23.53], [-0.08, 9.98, 23.78], [-2.37, 6.75, 23.78], [0.1, 7.58, 23.96], [-5.82, 4.18, 25.75], [1.2, 6.52, 25.86], [-1.2, 3.38, 25.59], [3.46, 7.47, 25.95], [0.36, 7.02, 28.08], [-2.07, 6.95, 27.61], [-0.26, 9.76, 28.16], [-2.6, 4.47, 27.54], [-4.18, 6.87, 40.8], [-4.19, 10.34, 40.8], [-6.55, 8.6, 39.26], [-6.54, 5.26, 39.61], [-4.19, 10.3, 37.69], [-4.18, 6.91, 37.7], [-6.55, 5.26, 36.11], [-6.56, 8.61, 36.11], [-4.19, 6.91, 34.47], [-4.2, 10.32, 34.51], [-6.56, 8.59, 32.99], [-6.53, 5.23, 32.9], [-4.18, 10.37, 31.47], [-4.27, 6.71, 31.29], [-6.94, 5.27, 29.59], [-6.25, 8.7, 29.97], [0.56, 6.87, 40.8], [-4.17, 3.65, 40.8], [-1.82, 8.6, 39.26], [-1.81, 5.26, 39.61], [-4.17, 3.61, 37.69], [0.55, 6.91, 37.7], [-1.81, 5.26, 36.11], [-1.82, 8.61, 36.11], [0.57, 6.94, 34.5], [-4.19, 3.63, 34.46], [-1.84, 8.6, 32.96], [-1.82, 5.3, 32.99], [-4.21, 3.67, 31.18], [0.53, 7.19, 31.37], [-1.5, 5.35, 29.89], [-2.5, 8.51, 29.75], [-8.91, 6.87, 40.8], [0.57, 3.65, 40.8], [-1.8, 1.91, 39.26], [2.93, 5.26, 39.61], [0.56, 3.61, 37.69], [-8.92, 6.91, 37.7], [2.92, 5.26, 36.11], [-1.8, 1.92, 36.11], [-8.9, 6.92, 34.49], [0.55, 3.59, 34.55], [-1.78, 2.01, 32.9], [2.95, 5.32, 32.94], [0.64, 3.71, 31.48], [-8.92, 6.96, 31.34], [2.8, 5.43, 29.73], [-1.5, 1.91, 29.75]], "largest_force_eV_per_A": 0.024}, "notes_on_the_results": {"known_limit": "Against measurements of liquid metals on crystals with a gap, this method's works of separation did worse than predicting no change. They are those of ideal, clean faces, and can be many times the measured ones, above all on diamond, SiC and nitrides. Where our DFT code holds a lanthanide's 4f shell in the core, it uses pslibrary's PAW files with an added f projector. That projector was set by agreement with VASP, so a repeat in VASP isn't wholly independent. Where a line on other endings gives only their values, their warnings weren't printed. Such an ending may have a field, charge in its bands, next to no gap or rearranged atoms, as about half of those in a test of junctions did. Our DFT code often warns that a k-mesh, which is shifted off Γ, lacks the crystal's symmetry. For 107 bulk crystals with that warning, the HSE06 gaps were within 0.1 eV of VASP's. Its effect on the slabs is untested.", "warnings": ["r²SCAN all but closes CuInSe₂'s gap, so its edges are less sure.", "The Fermi level has reached r²SCAN's own conduction band, whose carriers hold it back, so the barriers are less sure. The edges are read just behind the relaxed atoms.", "A negative barrier's size isn't reliable, since the edges were corrected after the charge had settled, and the k-mesh misses the band's extremum. It means that there is little or no barrier, and that the other is about the gap.", "The interface has rearranged, moving an atom of In in CuInSe₂ by 1.5 Å. The work includes that, and another search could end elsewhere."]}, "run_times": ["structure search with the learned potential PET-MAD and D3 (136 atoms): 301 s on 16 vCPUs (AMD EPYC).", "r²SCAN+rVV10 potentials and edges of a bulk crystal in our DFT code (8 atoms): 10 s on 16 vCPUs (AMD EPYC).", "HSE06 band edges of a bulk crystal in our DFT code (8 atoms): 13 s on 16 vCPUs (AMD EPYC).", "r²SCAN+rVV10 relaxation of a slab in our DFT code, 5 runs (48 to 136 atoms): 37 to 722 s each on 16 vCPUs (AMD EPYC, Intel Xeon).", "r²SCAN+rVV10 single point of a slab in our DFT code, 2 runs (136 atoms): 245 to 249 s each on 60 vCPUs (AMD EPYC).", "r²SCAN+rVV10 single point of a slab in our DFT code, 3 runs (48 to 88 atoms): 32 to 276 s each on 16 vCPUs (AMD EPYC, Intel Xeon)."]}